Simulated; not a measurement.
{"property": "energy of slip along a plane", "host": "Pt", "host_structure": "fcc", "slip": "slip by 1/6[1 1 -2] on (1 1 1)", "condition": "−2% of biaxial strain", "series": ["The slip by 1/6[1 1 -2] on (1 1 1) in fcc Pt, by biaxial strain"], "definition": "It's the generalised stacking-fault energy: the excess over the perfect crystal, for each unit of area, as the crystal above a plane slips on that below. Its highest value is the unstable fault energy, and isn't a dislocation's Peierls barrier. On the straight path the atoms and the cell relax only along the normal. No atom relaxes along the vector, and the plane keeps its smallest cell, so a lower route may exist. The strain lies in the fault's plane, and the crystal is free along the normal.", "method": "r²SCAN, with plane waves and PAW, in a leaning periodic cell of 9 atoms with no vacuum, and one slip plane in its 21 Å. The learned potential PET-MAD mapped 77 shifts, up to 0.6 Å to either side of the straight path, in the unstrained neutral crystal. It found no route over 4% lower, and r²SCAN's top fell by under 2% when it was shaken and freed sideways. The plane waves faded out smoothly about a cutoff of 570 eV, with Gaussian smearing of 0.2 eV, and energies are taken to zero width. It was relaxed on 17×17×2 (generalised) k-points, and its energy is on 31×31×4 (generalised). The DFT code's search for lower electronic states ran on each final structure, and included magnetic ones. PBEsol, RPBE and LDA repeated the highest points and the end as single points on r²SCAN's structures, at 330, 330 and 330 eV. The structures were scaled by 0.994 for PBEsol, 1.013 for RPBE and 0.988 for LDA, which brings the pure host to that functional's own volume. There is no spin–orbit coupling, and no vibration or temperature. Neighbours are listed out to 3.40 Å, or to 1.22 times the nearest one's distance if that is more.", "known_errors": "The energy of slip hasn't been checked against measurements. Cells half as long again moved six curves' tops by 0.3% on average. A search on a wider grid, with about four times the points, found no lower unbroken path for any of 20 curves drawn at random. The effect of strain or of carriers hasn't been checked against measurements.", "geometry_r2SCAN": {"vector_in_the_printed_cells_ang": [1.366, 0.788, 0.0], "its_length_ang": 1.577, "gap_between_the_atomic_planes_ang": 2.335}, "straight_path": {"highest_energy_mJ_per_m2": {"r2SCAN": 242, "PBEsol": 240, "RPBE": 207, "LDA": 249}, "agreement": "The methods agree on the sign. They span 42, or 18% of their mean size.", "its_share_of_the_vector": 1.0, "remark": "The energy rises to the end, so no barrier holds the fault there.", "steepest_slope_r2SCAN_GPa": 2.62, "curve_r2SCAN": {"share_of_the_vector": [0.1, 0.2, 0.3, 0.4, 0.5, 0.6, 0.7, 0.8, 0.9, 1.0], "energy_mJ_per_m2": [16.6, 51.9, 90.5, 126, 159, 188, 213, 230, 239, 242], "restoring_stress_GPa": [2.02, 2.62, 2.51, 2.22, 1.97, 1.71, 1.31, 0.73, 0.16, 0.0], "expansion_along_the_normal_ang": [0.01, 0.03, 0.06, 0.08, 0.09, 0.1, 0.1, 0.09, 0.08, 0.08], "shortest_distance_across_the_plane_ang": ["Pt–Pt 2.78", "Pt–Pt 2.77", "Pt–Pt 2.76", "Pt–Pt 2.76", "Pt–Pt 2.76", "Pt–Pt 2.77", "Pt–Pt 2.78", "Pt–Pt 2.79", "Pt–Pt 2.82", "Pt–Pt 2.86"]}, "at_the_highest_point_r2SCAN": {"on_the_coarser_mesh_mJ_per_m2": 224, "nearest_inequivalent_atoms": [{"element": "Pt", "height_ang": -3.55, "neighbours_ang": "6 Pt at 2.731, 3 Pt at 2.815, 3 Pt at 2.835", "bader_charge_e": 0.0}, {"element": "Pt", "height_ang": -1.19, "neighbours_ang": "6 Pt at 2.731, 3 Pt at 2.835, 3 Pt at 2.857", "bader_charge_e": -0.01}], "cell_ang": [[2.731, 0.0, 0.0], [1.366, 2.365, 0.0], [-1.366, 0.788, 21.097]], "atoms_ang": ["Pt 1.366 0.788 1.124", "Pt 2.731 1.577 3.457", "Pt 1.366 2.365 5.789", "Pt 1.366 0.788 8.145", "Pt 1.366 2.365 10.527", "Pt 1.366 0.788 12.884", "Pt 0.000 1.577 15.215", "Pt 1.366 2.365 17.549", "Pt 1.366 0.788 19.885"]}}, "energy_at_the_straight_path's_end_mJ_per_m2": {"r2SCAN": 242, "PBEsol": 240, "RPBE": 207, "LDA": 249}, "perfect_crystal_r2SCAN": {"space_group": "Fm-3m (225)", "unstrained_cell_to_which_the_indices_refer": {"a_ang": 3.942, "b_ang": 3.942, "c_ang": 3.942, "alpha": 90.0, "beta": 90.0, "gamma": 90.0}, "bulk_modulus_at_fixed_shape_and_sites_GPa": 271, "stress_xx_yy_zz_GPa_tension_positive": [-7.1, -7.1, 0.0], "atoms": [{"element": "Pt", "neighbours_ang": "6 Pt at 2.731, 6 Pt at 2.818", "bader_charge_e": 0.0}]}, "run_times": ["r²SCAN relaxation of the perfect crystal, in the DFT code (1 atoms): 16 s on 8 vCPUs (AMD EPYC).", "a search of paths of slip on the learned potential PET-MAD (6 atoms): 19 s on 16 vCPUs (AMD EPYC).", "r²SCAN single points of the perfect crystal, in the DFT code (9 atoms): 112 s on 8 vCPUs (AMD EPYC).", "r²SCAN relaxations and single points along a slip, in the DFT code (9 atoms): 1,775 s on 16 vCPUs (AMD EPYC).", "r²SCAN relaxations and single points along a slip, in the DFT code, in which at least one calculation stopped for want of memory (9 atoms): 770 s on 16 vCPUs (Intel Xeon 6975P-C).", "PBEsol search for the perfect crystal's volume, in the DFT code (1 atoms): 5 s on 8 vCPUs (AMD EPYC).", "PBEsol single points on r²SCAN's structures, in the DFT code (9 atoms): 90 s on 16 vCPUs (AMD EPYC).", "RPBE search for the perfect crystal's volume, in the DFT code (1 atoms): 5 s on 8 vCPUs (AMD EPYC).", "RPBE single points on r²SCAN's structures, in the DFT code (9 atoms): 313 s on 16 vCPUs (Intel Xeon).", "LDA search for the perfect crystal's volume, in the DFT code (1 atoms): 4 s on 8 vCPUs (AMD EPYC).", "LDA single points on r²SCAN's structures, in the DFT code (9 atoms): 185 s on 16 vCPUs (Intel Xeon)."]}